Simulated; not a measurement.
{"formula": "TiIrSn", "space_group": "Cm", "property": "orbital make-up of the electronic states", "method": {"name": "r²SCAN, with Löwdin's projections of the states", "program": "our DFT code", "known_error": "In our tests on 61 crystals, our DFT code and VASP agreed within 0.05 eV on a centre and 1 point on a share nine times in ten, but another choice of orbitals often changes a share by 10 to 60% of itself, and typically moves a centre by 0.1 eV, or by 0.3 for an early metal's d and 0.7 for a metal's p."}, "notes": ["Our DFT code projects the states on free atoms' orbitals, made orthogonal by Löwdin's method, and our own script averages over energy, so counts and shares are approximate.", "A shell's centre is the mean energy of the middle 80% of its filled states, over all its element's atoms, and its marks are the means around their 10% and 90% points. Its count includes its share of the bonds, so a formally empty shell has one too.", "Energies are from the valence-band top, and states are counted down to −12 eV, or −17 for Ti 3d, Sn 5s and Sn 5p. A shell may have gaps between its marks, so its centre is a mean and needn't be a level. Weight in a distant band can pull a mark far out, and the centre too.", "The shares of the highest filled and the lowest empty state are means over any states that are degenerate with them. Those within 0.3 eV can differ, since a flatter band nearby can outweigh that state.", "The rest of the states lies in shells that aren't named, such as most elements' outer s, or in no orbital, as between the atoms. Most metals' empty p shells aren't projected on, so their neighbours' counts and shares take in part of that weight.", "These states are calculated without spin–orbit coupling, which would split Ir 5d and Sn 5p.", "The remaining notes are on the crystal's structure and ground state.", "In an intermetallic compound, boride, carbide or silicide of a transition metal, the gap in r²SCAN can be too wide as well as too narrow."], "values": {"filled_shells": {"Ti 3d": {"electrons_per_atom": 2.8, "centre_eV": -2.06, "lower_mark_eV": -4.9, "upper_mark_eV": -0.5}, "Ir 5d": {"electrons_per_atom": 8.1, "centre_eV": -3.18, "lower_mark_eV": -4.7, "upper_mark_eV": -1.7}, "Sn 5s": {"electrons_per_atom": 1.4, "centre_eV": -8.17, "lower_mark_eV": -9.6, "upper_mark_eV": -3.3}, "Sn 5p": {"electrons_per_atom": 3.0, "centre_eV": -3.41, "lower_mark_eV": -5.7, "upper_mark_eV": -0.7}}, "shares_within_0.3_eV_of_the_valence_band_top_percent": {"Ti 3d": 52, "Ir 5d": 22, "Sn 5p": 19, "Sn 5s": 1, "the rest": 6}, "shares_within_0.3_eV_of_the_conduction_band_bottom_percent": {"Ti 3d": 65, "Ir 5d": 20, "Sn 5p": 11, "Sn 5s": 1, "the rest": 3}, "shares_of_the_highest_filled_state_percent": {"Ti 3d": 73, "Sn 5p": 13, "Ir 5d": 10, "the rest": 4}, "shares_of_the_lowest_empty_state_percent": {"Ti 3d": 75, "Ir 5d": 12, "Sn 5p": 12, "the rest": 2}}, "structure": {"cell": {"a": 7.661, "b": 4.566, "c": 7.47, "beta": 120.5}, "sites": [["Ti", "2a", 0, 0, 0], ["Ti", "2a", 0.0903, 0, 0.5097], ["Ir", "2a", 0.2854, 0, 0.911], ["Ir", "2a", 0.3388, 0, 0.3552], ["Sn", "2a", 0.5537, 0, 0.7705], ["Sn", "2a", 0.6422, 0, 0.2812]], "relaxed_in": "r²SCAN", "starting_structure": "a guess, made by putting other elements into another crystal's structure, and relaxing or resizing it with learned potentials"}, "ground_state": {"method": "r²SCAN", "program": "our DFT code", "energy_above_hull_meV_per_atom": 0, "magnetic_order": "none"}, "run_times": {"this_property": ["Our DFT code, r²SCAN single point with density of states (6 atoms, 8×8×8 k-mesh, 15×15×15 k-mesh for the density of states): 54 s on 16 vCPUs (AMD EPYC)."]}}